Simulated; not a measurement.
{"material": "amorphous Si₈₁La₁₉ oxynitride with 29% N", "family": "silicate, aluminate and oxynitride glasses", "design": {"Al": 0, "Mg": 0, "Sr": 0, "La": 19, "Y": 0, "Sc": 0, "Ta": 0, "Ti": 0, "nitrogen": 29}, "nominal_atomic_percent": {"Si": 30.41, "La": 7.13, "O": 44.35, "N": 18.11}, "method": "One small cell of this glass, which a learned potential quenched from the melt. r²SCAN in the DFT code relaxed the atoms without spin, in a cell whose volume the potential had set, and HSE06 was run on the result. A gap lies between a cell's highest filled and lowest empty levels at Γ, so tail and defect states count. The formation energy is from the elements' crystals and O₂ and N₂ molecules, with no correction. The quench is many orders of magnitude faster than any real melt's, and the glass has no hydrogen or pores, so a deposited film may be denser or lighter. This composition may crystallise, unmix or lose nitrogen when it is really melted.", "check_against_measurements": "None of these values has been checked against measurements.", "atoms_in_the_cell": {"La": 6, "N": 14, "O": 34, "Si": 23}, "shows_crystalline_order": false, "formation_energy_ev_per_atom": -2.464, "r2scan_gap_ev": 3.019, "hse06_gap_ev": 4.3, "relaxation": {"converged": true, "steps": 10, "energy_change_ev": -0.131, "largest_force_left_ev_per_angstrom": 0.028}, "structure_from_the_learned_potential": {"cubic_cell_side_angstrom": 10.191, "positions_angstrom": {"La": [[9.833, 5.961, 4.058], [3.654, 1.099, 7.496], [1.686, 6.515, 0.278], [8.749, 3.629, 1.255], [9.328, 9.662, 2.235], [5.528, 6.677, 0.959]], "N": [[9.21, 1.124, 6.4], [7.65, 2.236, 8.689], [0.333, 0.196, 4.021], [2.819, 3.247, 8.63], [3.158, 6.815, 2.438], [3.797, 2.737, 5.751], [4.894, 7.868, 7.62], [1.063, 7.842, 5.049], [7.769, 7.805, 7.678], [3.143, 9.431, 3.754], [2.903, 4.582, 4.264], [2.563, 2.01, 3.148], [1.304, 2.028, 0.634], [8.689, 10.179, 9.053]], "O": [[3.274, 0.219, 1.204], [1.825, 0.26, 5.965], [9.504, 7.391, 9.57], [0.207, 8.692, 7.596], [0.929, 9.348, 0.816], [6.185, 10.134, 7.959], [5.459, 7.857, 3.31], [0.335, 3.655, 2.676], [7.979, 4.35, 3.705], [3.89, 5.685, 9.558], [6.425, 8.946, 5.537], [0.22, 2.324, 8.467], [7.749, 5.874, 5.7], [6.255, 0.463, 0.378], [7.874, 4.977, 8.124], [6.986, 9.844, 3.052], [5.064, 1.17, 2.699], [7.632, 8.115, 1.038], [5.541, 4.884, 4.901], [0.622, 4.488, 9.916], [7.104, 3.381, 6.228], [3.931, 5.264, 6.922], [3.783, 7.182, 5.185], [2.523, 4.317, 1.616], [2.242, 7.095, 7.444], [1.028, 2.662, 5.279], [8.213, 7.764, 3.807], [5.467, 3.759, 8.361], [2.299, 0.265, 8.984], [5.003, 4.924, 2.208], [9.944, 6.272, 6.857], [7.778, 1.703, 1.962], [7.674, 5.609, 0.622], [9.867, 6.602, 1.755]], "Si": [[0.851, 7.531, 6.671], [8.637, 6.913, 0.714], [2.508, 2.877, 4.63], [3.509, 0.635, 2.751], [3.807, 7.821, 3.671], [8.31, 6.243, 7.18], [7.096, 4.503, 5.024], [1.651, 2.957, 2.031], [1.317, 3.095, 9.387], [6.293, 8.617, 7.157], [6.818, 8.516, 4.016], [0.354, 1.145, 5.464], [3.964, 4.442, 8.52], [9.154, 1.43, 7.993], [3.479, 5.129, 2.708], [3.771, 7.02, 6.802], [1.892, 0.373, 0.329], [9.067, 8.613, 8.5], [7.018, 3.585, 7.849], [1.594, 9.407, 4.625], [6.455, 0.801, 2.0], [7.09, 0.641, 9.165], [4.137, 4.361, 5.461]]}}, "structure_relaxed_by_dft": {"cubic_cell_side_angstrom": 10.191, "positions_angstrom": {"La": [[9.828, 6.04, 4.094], [3.627, 1.046, 7.477], [1.654, 6.482, 0.293], [8.739, 3.681, 1.326], [9.313, 9.746, 2.219], [5.506, 6.69, 0.886]], "N": [[9.209, 1.082, 6.41], [7.624, 2.202, 8.653], [0.356, 0.243, 4.003], [2.821, 3.197, 8.634], [3.146, 6.824, 2.45], [3.809, 2.705, 5.74], [4.955, 7.775, 7.626], [1.055, 7.891, 5.062], [7.81, 7.811, 7.671], [3.156, 9.45, 3.773], [2.944, 4.566, 4.248], [2.567, 2.023, 3.145], [1.318, 2.012, 0.637], [8.694, 10.188, 9.068]], "O": [[3.273, 0.199, 1.225], [1.819, 0.282, 5.978], [9.501, 7.398, 9.607], [0.252, 8.709, 7.658], [0.934, 9.336, 0.839], [6.188, 10.083, 7.973], [5.449, 7.87, 3.298], [0.349, 3.649, 2.678], [7.993, 4.344, 3.714], [3.821, 5.668, 9.529], [6.419, 8.915, 5.545], [0.181, 2.344, 8.492], [7.775, 5.867, 5.698], [6.23, 0.442, 0.371], [7.896, 4.962, 8.106], [6.964, 9.873, 3.055], [5.055, 1.224, 2.684], [7.603, 8.116, 1.035], [5.55, 4.867, 4.87], [0.621, 4.476, 9.921], [7.097, 3.386, 6.228], [3.921, 5.233, 6.908], [3.798, 7.193, 5.19], [2.541, 4.326, 1.611], [2.27, 7.124, 7.424], [1.029, 2.683, 5.295], [8.211, 7.813, 3.8], [5.474, 3.796, 8.383], [2.3, 0.219, 8.999], [5.014, 4.953, 2.17], [9.962, 6.297, 6.844], [7.782, 1.695, 1.914], [7.636, 5.61, 0.556], [9.799, 6.519, 1.755]], "Si": [[0.87, 7.572, 6.687], [8.59, 6.909, 0.716], [2.511, 2.874, 4.635], [3.513, 0.655, 2.758], [3.805, 7.832, 3.675], [8.332, 6.237, 7.183], [7.108, 4.5, 5.029], [1.667, 2.963, 2.02], [1.311, 3.074, 9.397], [6.313, 8.588, 7.163], [6.799, 8.543, 4.01], [0.339, 1.172, 5.462], [3.938, 4.413, 8.516], [9.145, 1.425, 7.994], [3.495, 5.142, 2.696], [3.796, 6.987, 6.8], [1.9, 0.35, 0.341], [9.089, 8.621, 8.527], [7.012, 3.581, 7.847], [1.603, 9.453, 4.635], [6.439, 0.813, 1.987], [7.084, 0.618, 9.165], [4.155, 4.323, 5.453]]}}, "run_times": ["a learned potential's quench at 7 K/ps in LAMMPS, 4 melts to a run, 4 runs (400 to 402 atoms): 4,131 to 5,587 s each on 4 vCPUs (AMD EPYC).", "a learned potential's quench of 6 small cells in LAMMPS (80 atoms): 349 s on 4 vCPUs (AMD EPYC).", "r²SCAN relaxation, 6 runs (77 to 80 atoms): 33 to 83 s each on 16 vCPUs (AMD EPYC, Intel Xeon).", "r²SCAN single point, 6 runs (77 to 80 atoms): 5 to 10 s each on 16 vCPUs (AMD EPYC).", "HSE06 single point, 6 runs (77 to 80 atoms): 12 to 23 s each on 16 vCPUs (AMD EPYC, Intel Xeon)."]}